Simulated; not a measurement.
{"series": "Diffusion of Ti in place of Al, with one Al vacancy, along grain boundaries of IrAl (CsCl type)", "what_changes": "the boundary", "about": "These values are gathered from the members' own records, and the series may have further members that aren't given here. A pair of members is compared in the methods that have both. The methods disagree on it if two put it in opposite orders, each by more than any stated margin, and it's otherwise too close to tell if one is within that margin. Signs are counted likewise. A percentage is null where the mean size is within the margin. Agreement between methods doesn't show that they're right.", "quantities": [{"quantity": "migration barrier in the easiest direction, in eV", "methods_and_checks": ["r²SCAN forms and saddles in the DFT code, from a learned potential's search, with the other methods as single points on those structures, scaled to their own lattices. They're at 0 K, with one defect in a small periodic cell. Each migration barrier counts from the lowest state in its own cell, so a boundary that binds the mover can have a higher one than the crystal and still carry more. A migration barrier leaves out the cost of forming the defect. Antisites weren't sought beside a guest, while one of the host's own defects stands for any small group that was found with that atom less or more. Too few measurements could be compared to pass or fail our migration barriers in conducting compounds. The mean error of r²SCAN was 1.56 eV for 3 loosely measured activation energies of guests in films of TiN (205% of their size, with all of ours too high). Such measurements disagree widely, and a film may have open gaps between its grains."], "members": [{"member": "Σ3 (112)[1-10] symmetric tilt boundary", "r²SCAN": 2.82, "PBEsol": 2.82, "RPBE": 2.56}, {"member": "Σ5 (310)[001] symmetric tilt boundary", "r²SCAN": 2.3, "PBEsol": 2.19, "RPBE": 2.02}, {"member": "Σ3 (111)[1-10] symmetric tilt boundary", "r²SCAN": 1.8, "PBEsol": 1.82, "RPBE": 1.61}], "agreement": {"margin": 0.05, "all methods": {"on_each_member's_sign": {"agree": 3, "disagree": 0}, "on_each_pair's_order": {"agree": 3, "disagree": 0}}, "PBEsol against r²SCAN": {"on_each_member's_sign": {"agree": 3, "disagree": 0}, "on_each_pair's_order": {"agree": 3, "disagree": 0}, "mean_difference": -0.03, "mean_absolute_difference_as_percent_of_the_mean_size": 1.9, "mean_absolute_difference_in_changes_between_members_as_percent_of_their_mean_size": 12.7}, "RPBE against r²SCAN": {"on_each_member's_sign": {"agree": 3, "disagree": 0}, "on_each_pair's_order": {"agree": 3, "disagree": 0}, "mean_difference": -0.243, "mean_absolute_difference_as_percent_of_the_mean_size": 10.5, "mean_absolute_difference_in_changes_between_members_as_percent_of_their_mean_size": 8.8}}}, {"quantity": "segregation energy of the lowest state, in eV (negative where it's bound)", "methods_and_checks": ["r²SCAN forms and saddles in the DFT code, from a learned potential's search, with the other methods as single points on those structures, scaled to their own lattices. They're at 0 K, with one defect in a small periodic cell. Each migration barrier counts from the lowest state in its own cell, so a boundary that binds the mover can have a higher one than the crystal and still carry more. A migration barrier leaves out the cost of forming the defect. Antisites weren't sought beside a guest, while one of the host's own defects stands for any small group that was found with that atom less or more. Too few measurements could be compared to pass or fail our migration barriers in conducting compounds. The mean error of r²SCAN was 1.56 eV for 3 loosely measured activation energies of guests in films of TiN (205% of their size, with all of ours too high). Such measurements disagree widely, and a film may have open gaps between its grains. "], "members": [{"member": "Σ3 (112)[1-10] symmetric tilt boundary", "r²SCAN": 0.05, "PBEsol": 0.02, "RPBE": 0.07}, {"member": "Σ5 (310)[001] symmetric tilt boundary"}, {"member": "Σ3 (111)[1-10] symmetric tilt boundary"}]}, {"quantity": "migration barrier in the easiest direction less the perfect crystal's, in eV", "methods_and_checks": ["r²SCAN forms and saddles in the DFT code, from a learned potential's search, with the other methods as single points on those structures, scaled to their own lattices. They're at 0 K, with one defect in a small periodic cell. Each migration barrier counts from the lowest state in its own cell, so a boundary that binds the mover can have a higher one than the crystal and still carry more. A migration barrier leaves out the cost of forming the defect. Antisites weren't sought beside a guest, while one of the host's own defects stands for any small group that was found with that atom less or more. Too few measurements could be compared to pass or fail our migration barriers in conducting compounds. The mean error of r²SCAN was 1.56 eV for 3 loosely measured activation energies of guests in films of TiN (205% of their size, with all of ours too high). Such measurements disagree widely, and a film may have open gaps between its grains."], "members": [{"member": "Σ3 (112)[1-10] symmetric tilt boundary", "r²SCAN": -0.86, "RPBE": -0.72}, {"member": "Σ5 (310)[001] symmetric tilt boundary", "r²SCAN": -1.38, "PBEsol": -1.4, "RPBE": -1.27}, {"member": "Σ3 (111)[1-10] symmetric tilt boundary", "r²SCAN": -1.88, "RPBE": -1.67}]}, {"quantity": "activation energy of that mover's dilute flux in the easiest direction less the perfect crystal's, in eV (with the segregation energy counted)", "methods_and_checks": ["r²SCAN forms and saddles in the DFT code, from a learned potential's search, with the other methods as single points on those structures, scaled to their own lattices. They're at 0 K, with one defect in a small periodic cell. Each migration barrier counts from the lowest state in its own cell, so a boundary that binds the mover can have a higher one than the crystal and still carry more. A migration barrier leaves out the cost of forming the defect. Antisites weren't sought beside a guest, while one of the host's own defects stands for any small group that was found with that atom less or more. Too few measurements could be compared to pass or fail our migration barriers in conducting compounds. The mean error of r²SCAN was 1.56 eV for 3 loosely measured activation energies of guests in films of TiN (205% of their size, with all of ours too high). Such measurements disagree widely, and a film may have open gaps between its grains. "], "members": [{"member": "Σ3 (112)[1-10] symmetric tilt boundary", "r²SCAN": -0.8, "PBEsol": -0.75, "RPBE": -0.65}, {"member": "Σ5 (310)[001] symmetric tilt boundary"}, {"member": "Σ3 (111)[1-10] symmetric tilt boundary"}]}]}